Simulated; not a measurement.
{"property": "segregation of a dopant, solute or vacancy to a planar fault", "host": "RuAl", "host_structure": "B2", "fault": "antiphase boundary on (1 1 0), with a shift of 1/2[1 -1 1]", "guest": "a vacancy of Ru", "series": ["Guests on sites of Ru at the antiphase boundary on (1 1 0), with a shift of 1/2[1 -1 1] in B2 RuAl"], "definition": "A segregation energy is that of the cell with the guest at a site, less that with it at the reference, 11.6 Å from the fault's middle. A negative one means that the fault binds the guest. As the clean fault relaxed, its two sides moved 0.6 Å sideways from the ideal structure's.", "method": "r²SCAN, with plane waves and PAW, in a fixed periodic cell of 132 sites, in which the faults lie 23 Å apart and the guest 8.4 Å from its images. The learned potential PET-MAD, which knows no charge, relaxed 15 starts, with the guest or its neighbours pushed off each site. r²SCAN relaxed every atom, from each ideal site, keeping each start's symmetry. The plane waves faded out smoothly about a cutoff of 450 eV, with Gaussian smearing of 0.2 eV, and energies are taken to zero width. It was relaxed on 3×3×1 k-points, and its energy is on 9×8×2. The DFT code's search for lower electronic states ran on each final structure, on the coarser mesh, and included magnetic ones. PBEsol and RPBE repeated the main sites as single points on r²SCAN's structures, at 360 and 360 eV. The structures were scaled by 0.998 for PBEsol and 1.013 for RPBE, which brings the pure host to that functional's own volume. There is no spin–orbit coupling, and no vibration or temperature. Neighbours are listed out to 3.15 Å, or to 1.22 times the nearest one's distance if that is more.", "known_errors": "These segregation energies haven't been checked against measurements. Wider or longer cells, or denser k-meshes, moved the energies of ten substitutional solutes in nonmagnetic elemental metals by 0.005 eV (5%) on average, and at most by 0.02. Larger cells weren't tried in compounds. A search with three times the starts and no symmetry changed one of 13 cases drawn at random, none of them an interstitial, by over 0.01 eV. That was Ni in TiN, by 0.06, which can leave its site in several directions. A metal's expansion is an estimate, corrected by the finer mesh's stress and a guessed stiffness, and can differ by 0.05 Å from its relaxed structure's.", "segregation_energy_on_the_site_nearest_the_fault's_middle_eV": {"r2SCAN": 0.485, "PBEsol": 0.471, "RPBE": 0.449}, "agreement": "The methods agree on the sign. They span 0.036, or 8% of their mean size.", "lowest_site_near_the_fault": {"height_ang": -3.16, "segregation_energy_eV": {"r2SCAN": 0.002, "PBEsol": -0.045, "RPBE": -0.021}}, "sites": [{"height_ang": -0.97, "segregation_energy_eV": {"r2SCAN": 0.485, "PBEsol": 0.471, "RPBE": 0.449}, "r2SCAN": {"without_the_guest": {"neighbours_ang": "2 Al at 2.578, 2 Al at 2.598, 2 Ru at 2.627, 2 Al at 2.670, 1 Al at 2.761, 2 Ru at 2.983, 1 Ru at 3.026, 1 Ru at 3.058"}, "neighbours_ang": "1 Al at 2.522, 1 Al at 2.527, 1 Al at 2.536, 1 Al at 2.542, 2 Ru at 2.564, 1 Al at 2.653, 1 Al at 2.658, 1 Al at 2.804, 2 Ru at 3.011, 1 Ru at 3.045, 1 Ru at 3.073", "segregation_on_the_coarser_mesh_eV": 0.475}}, {"height_ang": -3.16, "segregation_energy_eV": {"r2SCAN": 0.002, "PBEsol": -0.045, "RPBE": -0.021}, "r2SCAN": {"without_the_guest": {"neighbours_ang": "2 Al at 2.525, 4 Al at 2.583, 2 Al at 2.588, 3 Ru at 2.983, 1 Ru at 2.998, 1 Ru at 3.026, 1 Ru at 3.058"}, "neighbours_ang": "2 Al at 2.447, 1 Al at 2.570, 1 Al at 2.575, 2 Al at 2.587, 1 Al at 2.601, 1 Al at 2.607, 1 Ru at 2.956, 1 Ru at 2.969, 1 Ru at 2.992, 1 Ru at 3.001, 1 Ru at 3.045, 1 Ru at 3.064", "segregation_on_the_coarser_mesh_eV": -0.02}}, {"height_ang": -5.28, "segregation_energy_eV": {"r2SCAN": 0.035}, "r2SCAN": {"without_the_guest": {"neighbours_ang": "2 Al at 2.574, 4 Al at 2.580, 2 Al at 2.585, 3 Ru at 2.982, 2 Ru at 2.986, 1 Ru at 2.998"}, "neighbours_ang": "1 Al at 2.567, 1 Al at 2.572, 2 Al at 2.588, 2 Al at 2.593, 2 Al at 2.598, 1 Ru at 2.957, 2 Ru at 2.969, 1 Ru at 2.977, 2 Ru at 2.985", "segregation_on_the_coarser_mesh_eV": -0.007}}, {"height_ang": -9.5, "segregation_energy_eV": {"r2SCAN": -0.011}, "r2SCAN": {"without_the_guest": {"neighbours_ang": "8 Al at 2.584, 5 Ru at 2.982, 1 Ru at 2.985"}, "neighbours_ang": "3 Al at 2.581, 3 Al at 2.585, 2 Al at 2.590, 1 Ru at 2.968, 4 Ru at 2.979, 1 Ru at 2.984", "segregation_on_the_coarser_mesh_eV": -0.024}}, {"height_ang": -11.61, "role": "the reference", "stands_at_eV": 0.0, "r2SCAN": {"without_the_guest": {"neighbours_ang": "8 Al at 2.583, 6 Ru at 2.983"}, "neighbours_ang": "4 Al at 2.578, 4 Al at 2.585, 2 Ru at 2.973, 2 Ru at 2.980, 2 Ru at 2.986"}}], "relaxation_volume_at_the_reference_from_the_cell's_pressure_r2SCAN_ang3": -1.8, "clean_fault_r2SCAN": {"energy_mJ_per_m2": 610, "expansion_along_the_normal_ang": 0.17, "volume_for_each_site_ang3": 13.37}, "perfect_crystal_r2SCAN": {"space_group": "Pm-3m (221)", "unstrained_cell_to_which_the_indices_refer": {"a_ang": 2.983, "b_ang": 2.983, "c_ang": 2.983, "alpha": 90.0, "beta": 90.0, "gamma": 90.0}, "bulk_modulus_at_fixed_shape_and_sites_GPa": 220}, "structures_r2SCAN": {"about": "The atoms are those nearest the guest, in Å from it, with z along the fault's normal.", "cell_ang": [[0.0, 8.438, 0.0], [-8.95, 0.0, 0.0], [-1.492, 0.559, 23.374]], "at_a_height_of_-0.97_ang": ["Al -1.479 -2.038 -0.131", "Al 1.484 -2.040 -0.131", "Al -1.436 2.085 -0.151", "Al 1.440 2.089 -0.149", "Ru 1.481 0.489 2.035", "Ru -1.484 0.487 2.035", "Al -1.483 -0.007 -2.200", "Al 1.487 -0.009 -2.203", "Al -0.002 -1.577 2.319", "Ru -3.010 0.031 0.006", "Ru 3.012 0.033 0.004", "Ru 0.002 -2.129 -2.178", "Ru 0.002 2.121 -2.223", "Al -0.004 2.600 2.227", "Al 2.977 -1.608 2.261", "Al -2.981 -1.606 2.260", "Ru 0.002 -4.206 -0.014", "Ru 2.973 2.086 -2.168", "Ru -2.972 2.086 -2.171", "Ru -2.972 -2.110 -2.171", "Ru 2.976 -2.109 -2.169", "Ru 0.002 -0.004 -4.280", "Al -0.003 0.532 4.300", "Ru 1.478 -3.676 2.095", "Ru -1.482 -3.676 2.097", "Al 2.962 2.620 2.236", "Al -2.965 2.617 2.235"], "at_the_reference": ["Al -1.492 -0.002 2.101", "Al 1.492 0.002 -2.101", "Al -1.496 0.002 -2.100", "Al 1.496 -0.002 2.100", "Al -1.489 2.113 0.000", "Al -1.489 -2.114 -0.001", "Al 1.489 2.114 0.001", "Al 1.489 -2.113 0.000", "Ru 2.973 0.001 0.000", "Ru -2.973 -0.001 0.000", "Ru -0.002 -2.107 -2.108", "Ru 0.002 2.107 2.108", "Ru -0.002 2.114 -2.109", "Ru 0.002 -2.114 2.109", "Ru -0.003 0.004 -4.186", "Ru 0.003 -0.004 4.186", "Ru -2.968 2.098 2.099", "Ru 2.968 -2.098 -2.099", "Ru -2.966 -2.106 2.098", "Ru 2.966 2.106 -2.098", "Ru 2.974 2.099 2.099", "Ru -2.974 -2.099 -2.099", "Ru -2.972 2.106 -2.099", "Ru 2.972 -2.106 2.099", "Ru 0.000 -4.219 0.000"]}, "run_times": ["r²SCAN relaxation of the perfect crystal, in the DFT code (2 atoms): 15 s on 8 vCPUs (AMD EPYC).", "a search of a boundary's structures on the learned potential PET-MAD (22 atoms): 35 s on 16 vCPUs (Intel Xeon).", "r²SCAN relaxation of a fault, with single points of it and of the perfect crystal, in the DFT code (22 atoms): 581 s on 16 vCPUs (AMD EPYC).", "a search of a guest's sites and forms on the learned potential PET-MAD (132 atoms): 30 s on 16 vCPUs (AMD EPYC).", "r²SCAN runs of the wide cell without a guest, in the DFT code, 2 runs (132 atoms): 275 to 456 s each on 16 vCPUs (AMD EPYC).", "r²SCAN relaxation and single point of a guest at one site, in the DFT code, 5 runs (131 atoms): 1,303 to 3,178 s each on 16 vCPUs (AMD EPYC, Intel Xeon).", "PBEsol search for the perfect crystal's volume, in the DFT code (2 atoms): 6 s on 8 vCPUs (AMD EPYC).", "PBEsol single points on r²SCAN's structures, in the DFT code, 3 runs (131 atoms): 392 to 2,012 s each on 16 vCPUs (AMD EPYC, Intel Xeon).", "RPBE search for the perfect crystal's volume, in the DFT code (2 atoms): 9 s on 8 vCPUs (AMD EPYC).", "RPBE single points on r²SCAN's structures, in the DFT code, 3 runs (131 atoms): 377 to 1,400 s each on 16 vCPUs (AMD EPYC, Intel Xeon)."]}